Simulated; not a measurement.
{"formula": "BaAl4O7", "space_group": "C2/c", "property": "lattice thermal conductivity", "of": {"temperature_K": 600}, "method": {"name": "the phonons' Boltzmann equation with three-phonon, four-phonon and isotope scattering, and wave-like tunnelling between branches, on forces from r²SCAN", "program": "The DFT code, phono3py 4.13 and FourPhonon 1.3, with our own scripts for the force constants", "known_error": "In our test of r²SCAN near 300 K on 44 crystals that are bonded in three dimensions, it lay typically 13% above single crystals' measured values and 50% above polycrystals', and one in ten was off by a factor of 2."}, "notes": ["The crystal is taken as perfectly ordered, and any mixing of its elements on one kind of site, as in a solid solution, would usually lower the conductivity, and greatly if their masses differ widely.", "The conductivity is a mean over directions, for the perfect lattice as it is at 0 K, whether or not that survives to this temperature.", "The force constants were fitted to the forces in 70 randomly displaced supercells, with Born charges found by perturbation theory with r²SCAN.", "The strongest bonds set the cubic forces' share, which says little of a loosely held atom.", "The carriers' medians are weighted by the heat that each mode carries, and that of the free path needn't be the product of the other two. These medians follow whichever modes still carry the heat, so more scattering can raise them.", "Branches are counted from the lowest at each wavevector.", "The phonons' mesh has 270 wavevectors, and a listed mode's share of the heat is that of all its equivalent wavevectors together. The modes nearest Γ also stand for the longer waves that the mesh misses, so their shares, and those of the lowest frequencies, depend on the mesh.", "Tunnelling between branches is in the conductivity, and is left out of the shares of the heat and of the medians.", "The grains' walls are taken to scatter every phonon. The values by axis within one grain have the bulk crystal's tunnelling.", "An element's sites are numbered in the order in which the structure lists them.", "Wavevectors q are in the reciprocal axes of the conventional cell.", "The remaining notes are on the crystal's structure and ground state.", "The gap in r²SCAN is typically 20 to 30% too narrow, by our tests."], "structure": {"cell": {"a": 13.201, "b": 9.247, "c": 5.614, "beta": 104.46}, "sites": [["Ba", "4e", 0, 0.1977, 0.25], ["Al", "8f", 0.1239, 0.4351, 0.7849], ["Al", "8f", 0.1736, 0.085, 0.7943], ["O", "4e", 0, 0.4934, 0.25], ["O", "8f", 0.1246, 0.0287, 0.0413], ["O", "8f", 0.1336, 0.2582, 0.6976], ["O", "8f", 0.1878, 0.4488, 0.1092]], "relaxed_in": "r²SCAN", "starting_structure": "a guess, made by putting other elements into another crystal's structure, and relaxing or resizing it with learned potentials"}, "values": {"conductivity_W_per_m_K": 3.8, "conductivity_by_axis_W_per_m_K": {"a": 3.0, "b": 3.4, "c": 5.1}, "isotopically_pure_conductivity_W_per_m_K": 3.9, "conductivity_in_100_nm_grains_W_per_m_K": 3.1, "conductivity_by_axis_within_one_100_nm_grain_W_per_m_K": {"a": 2.4, "b": 2.7, "c": 4.3}, "frequency_below_which_heat_is_carried_in_100_nm_grains_cm-1": {"50%": 135, "90%": 518}, "percent_of_heat_by_the_lowest_three_branches_in_100_nm_grains": 40, "lattice_thermal_diffusivity_mm2_per_s": 1.5, "isochoric_heat_capacity_MJ_per_m3_K": 2.65, "heat_carriers": {"median_free_path_nm": 9.8, "median_speed_km_per_s": 3.0, "median_lifetime_ps": 4.8, "percent_of_heat_capacity_that_carries_half_the_heat": 0.99}, "frequency_below_which_heat_is_carried_cm-1": {"50%": 62, "90%": 435}, "percent_of_heat_by_frequency_cm-1": {"0 to 100": 57, "100 to 200": 12, "200 to 300": 13, "300 to 400": 6, "400 to 500": 3, "500 to 600": 3, "600 to 700": 1, "over 700": 4}, "percent_of_heat_by_branch": {"1": 19, "2": 25, "3": 11, "4": 2, "5": 1, "6": 0, "7 to 72": 42}, "modes_that_carry_the_most_heat": [{"branch": 2, "at": "q = (0, 0, 1/9)", "equivalent_wavevectors": 2, "frequency_cm-1": 27, "speed_km_per_s": 3.8, "lifetime_ps": 64, "percent_of_heat": 4.5}, {"branch": 2, "at": "q = (0, 1/5, 0)", "equivalent_wavevectors": 2, "frequency_cm-1": 26, "speed_km_per_s": 3.5, "lifetime_ps": 54, "percent_of_heat": 3.6}, {"branch": 1, "at": "q = (1/3, 0, 0)", "equivalent_wavevectors": 2, "frequency_cm-1": 28, "speed_km_per_s": 3.0, "lifetime_ps": 48, "percent_of_heat": 2.8}, {"branch": 2, "at": "q = (1/3, 1/5, 0)", "equivalent_wavevectors": 4, "frequency_cm-1": 43, "speed_km_per_s": 3.5, "lifetime_ps": 19, "percent_of_heat": 2.4}, {"branch": 3, "at": "q = (0, 1/5, 0)", "equivalent_wavevectors": 2, "frequency_cm-1": 52, "speed_km_per_s": 7.0, "lifetime_ps": 9.2, "percent_of_heat": 2.4}, {"branch": 2, "at": "q = (0, 1/5, 1/9)", "equivalent_wavevectors": 4, "frequency_cm-1": 44, "speed_km_per_s": 4.2, "lifetime_ps": 15, "percent_of_heat": 2.4}, {"branch": 1, "at": "q = (0, 1/5, 0)", "equivalent_wavevectors": 2, "frequency_cm-1": 21, "speed_km_per_s": 2.6, "lifetime_ps": 66, "percent_of_heat": 2.4}, {"branch": 1, "at": "q = (1/3, 0, −1/9)", "equivalent_wavevectors": 2, "frequency_cm-1": 31, "speed_km_per_s": 3.2, "lifetime_ps": 35, "percent_of_heat": 2.1}], "heat_capacity_weighted_anharmonic_linewidth_percent_of_frequency": 2.6, "cubic_forces_at_classical_thermal_displacements_percent_of_harmonic": 20, "four_phonon_percent_of_heat_carrying_phonons_scattering": 13, "tunnelling_percent_of_conductivity": 22}, "ground_state": {"method": "r²SCAN", "program": "dft", "energy_above_hull_meV_per_atom": 17, "magnetic_order": "none"}, "notes_on_the_results": {"notes": ["The conductivity would be 13% higher without four-phonon scattering, and 1% lower in the relaxation-time approximation.", "Our own correction for the longest sound waves, which phono3py's mesh samples poorly, gives 12% of the conductivity.", "Tunnelling isn't calculated again for the mean values without four-phonon scattering, with one isotope of each element and in grains, but is held at 0.84 W/(m K).", "By the fitted force constants, the lowest optical mode at Γ is 71 cm⁻¹, with 90% of its kinetic energy on Ba; and the lowest mode of the waves that double the cell, at the zone-boundary point q = (1, 0, 0), is 36 cm⁻¹, with 61% of its kinetic energy on Ba, 23% on O (10% on O2) and 15% on Al (10% on Al2). Under 40 cm⁻¹ the fit can be off by tens of cm⁻¹, and can hide a weak instability.", "A separate calculation of its harmonic spectrum, by frozen waves, found no imaginary mode at its own wavevectors."]}, "run_times": {"this_property": ["Drawing of randomly displaced supercells: 3 s on 4 vCPUs (AMD EPYC).", "r²SCAN single point, 72 runs: from 8 s (120 atoms, 2 k-points) to 25 s (120 atoms, 6 k-points) on 16 vCPUs (AMD EPYC), summing to 16 min.", "r²SCAN single point, 2 runs (72 atoms, 3 k-points): 16 s each on 4 vCPUs (AMD EPYC).", "r²SCAN DFPT permittivity and Born charges with their ground state (24 atoms, 32 k-points, further k-points of its own for the field's response): 18 s on 16 vCPUs (AMD EPYC).", "phono3py and FourPhonon, phonon Boltzmann transport with three-phonon scattering and randomly sampled four-phonon processes, after a fit of force constants to given forces (24 atoms, 270 three-phonon q-points): 9.8 min on 16 vCPUs (AMD EPYC).", "Together these used 7.1 vCPU-hours."]}}